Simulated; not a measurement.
{"formula": "KSr3BiO6", "space_group": "R-3c", "property": "band gap", "method": {"name": "HSE06, without phonons or spin–orbit coupling, but for the values that name the coupling", "program": "dft", "known_error": "In our tests on 150 semiconductors to which it gave 1 to 4 eV, HSE06 missed the measured gap by 0.3 eV on average, and was up to about 1 eV too narrow in ionic ones."}, "notes": ["The change that spin–orbit coupling makes to the gap is from HSE06 made self-consistent with it.", "Coordinates of k are in the reciprocal axes of the conventional cell."], "structure": {"cell": {"a": 9.929, "c": 12.386}, "sites": [["K", "6a", 0, 0, 0.25], ["Sr", "18e", 0.3509, 0, 0.25], ["Bi", "6b", 0, 0, 0], ["O", "36f", 0.0331, 0.1932, 0.405]], "relaxed_in": "r²SCAN", "starting_structure": "a guess, made by putting other elements into another crystal's structure, and relaxing or resizing it with learned potentials"}, "values": {"band_gap_eV": 3.22, "gap_type": "indirect", "valence_top_at": "zone-boundary point k = (0, 0.5, 1)", "conduction_bottom_at": "Γ", "least_direct_gap_eV": 3.31, "least_direct_gap_at": "Γ", "band_gap_with_spin_orbit_eV": 3.25, "least_direct_gap_with_spin_orbit_eV": 3.33}, "ground_state": {"method": "r²SCAN", "program": "dft", "energy_above_hull_meV_per_atom": 1, "band_gap_eV": 2.22, "band_gap_with_spin_orbit_eV": 2.25, "magnetic_order": "none"}, "run_times": {"this_property": ["HSE06 single point with band energies, 2 runs (22 atoms, bands at 1 k-point): 17 s (32 k-points) and 17 s (3×3×3 k-mesh) on 16 vCPUs (AMD EPYC).", "HSE06+SOC single point with band energies (22 atoms, 3×3×3 k-mesh, bands at 1 k-point): 2.1 min on 32 vCPUs (Intel Xeon).", "Together these used 76 vCPU-minutes."]}}